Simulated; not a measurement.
{"formula": "RbBa2ReN4", "space_group": "P2_1", "property": "Bader charges", "method": {"name": "r²SCAN, with Bader's analysis of the density", "program": "our DFT code", "known_error": "In our tests on over 100 crystals, our DFT code's and VASP's mean charges of an element differed by 0.01 e in the median, and by about 0.3 e at most, in perchlorates, where our DFT code's match a calculation with all the electrons."}, "notes": ["Sites are numbered by element in the order of the structure's list, and are given only where an element's atoms differ by 0.05 e or more.", "A Bader charge is not an oxidation state: in a salt it's usually smaller, and in an alloy it also counts how the atoms share the space.", "Our own script averages the atoms' charges, and gives any maximum of the density on a bond between two like atoms of a non-metal or metalloid to those atoms.", "The values leave out spin–orbit coupling.", "The remaining notes are on the crystal's structure and ground state.", "The gap in r²SCAN is typically 20 to 30% too narrow, by our tests."], "values": {"mean_charges_e": {"Rb": 0.78, "Ba": 1.46, "Re": 2.17, "N": -1.47}, "charges_of_unlike_sites_e": {"N1": -1.48, "N2": -1.43, "N3": -1.5, "N4": -1.47}, "mean_basin_volumes_Å3": {"Rb": 24.4, "Ba": 26.3, "Re": 13.3, "N": 18.7}}, "structure": {"cell": {"a": 6.377, "b": 6.28, "c": 8.32, "beta": 97.07}, "sites": [["Rb", "2a", 0.2084, 0, 0.1956], ["Ba", "2a", 0.2651, 0.4539, 0.4961], ["Ba", "2a", 0.2972, 0.5302, 0.9986], ["Re", "2a", 0.2498, 0.987, 0.7264], ["N", "2a", 0.0287, 0.9207, 0.8362], ["N", "2a", 0.1546, 0.0246, 0.5153], ["N", "2a", 0.3868, 0.2333, 0.7961], ["N", "2a", 0.4453, 0.7752, 0.7549]], "relaxed_in": "r²SCAN", "starting_structure": "a guess, made by putting other elements into another crystal's structure, and relaxing or resizing it with learned potentials"}, "ground_state": {"method": "r²SCAN", "program": "our DFT code", "energy_above_hull_meV_per_atom": 0, "magnetic_order": "none"}, "notes_on_the_results": {"notes": ["The remaining notes are on the crystal's structure and ground state.", "The crystal's relaxation began in space group P1 with 16 atoms in the primitive cell, and ended within 0.03 Å of the higher symmetry of space group P2_1."]}, "run_times": {"this_property": ["Our DFT code, r²SCAN single point with Bader charges (16 atoms, 120 k-points): 27 s on 16 vCPUs (Intel Xeon)."]}}